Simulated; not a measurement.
{"subject": "A substitution in water: the Ge–O bond of Ge(OH)₃–OH, attacked in water by OH⁻, with 3 further water molecules", "context": "The molecule can be a dissolved product of etching. The etchant is met in TMAH, KOH and ammonia baths. Clusters and etchants are crossed systematically, so this needn't be a workable etch, and one step's rate isn't a film's etch rate.", "cluster_smiles": "[OH][Ge:1]([OH])([OH])[OH:2]", "etchant_smiles": "[OH-:3]", "numbered_atoms": "1 is the centre, 2 leaves it, and 3 or an atom like it attacks. Protons on N, O, S and halogens are free to move, so the names are of the starting forms.", "total_charge": -1, "method": {"search": "A learned potential (OrbMol-v2), with a correction for the solvent that we fitted to DFT, searched at random for the complexes, intermediates and saddles, with protons passing directly or by way of the other molecules. It kept only paths on which the named etchant breaks the named bond, though a water may bind the centre too, and which leave the cluster's other bonds whole. So an attack by another of the molecules, on another bond or on a capping group may be faster. Most of that search ran on a quicker network that we taught to copy the potential, which then refined the lowest. All structures are closed shells, so no path by way of radicals, or of the solid's own electrons and holes, was searched.", "structures_and_vibrations": "B3LYP-D4 in PySCF, in a C-PCM continuum of water with SMD's radii (but at least 2 Å for metals), then converged the lowest candidates, followed each saddle downhill to both its ends by relaxations in short steps, and gave the vibrations, by differences of its forces. Its basis is def2-SVP on H to F, and def2-TZVP on heavier atoms without the main groups' f functions, with diffuse functions on N, chalcogens and halogens. Every structure, vibration and energy here is from DFT or beyond. ", "energies": "Final energies are single points by PySCF, in the def2-TZVPD basis with density fitting, in SMD's continuum of water at 25 °C, with SMD18's radii for Br and I and at least 2 Å for each metal. Elements past Kr have def2's scalar-relativistic core potentials, and there is no other relativity, no spin–orbit coupling and no counterpoise correction. The second continuum is C-PCM, with 1.2 times the van der Waals radii (1.32 Å for H, and at least 2.4 Å for metals) and no surface tensions. The values in a vacuum are on the same structures. There most ions with two or more negative charges don't bind their last electrons, which only the basis holds in. CCSD(T) is a composite estimate of its basis limit in a vacuum, with ωB97M-V's solvation energy added: Hartree–Fock in quadruple zeta, MP2's correlation extrapolated from triple and quadruple zeta (both by PySCF), and Psi4's DLPNO-CCSD(T) less its local MP2 in triple zeta, with its normal cut-offs, but for a tight one on pairs and looser ones on triples. The bases are jun-cc-pV(n+d)Z for H, B to F and Al to Cl, cc-pwCVnZ for the d block, and aug-cc-pwCVnZ less its highest diffuse shell for the heavier p block, with core potentials from Cu on. The d block's outer cores and the heavier p block's d shells are correlated, and other cores are frozen. On 14 small reactions of ours, the local approximation was 0.014 eV (0.6% of their mean size) from canonical CCSD(T) on average, and at most 0.04 eV (3%), and bound every complex a little too weakly.", "charges_and_bond_orders": "Charges, Wiberg's bond orders (both in intrinsic atomic orbitals) and frontier levels are ωB97M-V's in SMD. Atoms are numbered by their lines in that point's own structure, and angles are in degrees.", "free_energies": "A free energy adds to each method's energy the zero-point and thermal terms of a rigid rotor and harmonic oscillator, with Grimme's free-rotor entropy for soft modes, at 1 mol/L. Each state is the lowest arrangement that was found for it, with no symmetry number or entropy of conformers, so values are for one bond. Changes of conformer and of hydrogen bonds, the moves of protons away from an intermediate's centre or within the reactants' and products' complexes, and a metal's uptake of water are all taken to be fast.", "barriers_and_rates": "The barrier is the largest rise in free energy along the path, from the separate reactants, their complex, or any intermediate that is reached before that rise's top. B3LYP-D4, with estimated thermal terms, judges which minima off the path are so reached. But where such a minimum seemed deep enough to raise the barrier, and its way in lay within about 30 kJ/mol of that top, ωB97M-V at 25 °C settles it for all methods. Every method's barrier is along the path that is lowest by ωB97M-V, which needn't be its own lowest. Rates are Eyring's, with no tunnelling or recrossing. The continuum is that of pure water at 25 °C at every temperature, which is a rough stand-in for a hot or concentrated bath, and its own entropy is counted in the energy. Bringing molecules together costs a gas's entropy here, so a barrier from the separate reactants probably grows too fast with temperature, by roughly 15 kJ/mol in 100 K, and these rates give no reliable activation energy."}, "known_errors": "These calculations missed their check against measurements, in every method. On 31 measured rates of molecules in water, ωB97M-V's barriers are 13 kJ/mol (17%) off on average, which is over a hundredfold in rate. It orders 49 of 53 clearly different pairs of molecules' rates rightly, but its differences are about as far off as the measured ones are large. Against 19 etch rates of Si, Ge and their compounds, each taken as one site's barrier, it's 27 kJ/mol (30%) off, and orders only 16 of 21 clear pairs rightly, so it doesn't predict selectivities. Its 22 activation energies are 30 kJ/mol (51%) too low on average. No molecule tested an oxidation, fluoride's attack on Si, or any bond of Si or Ge but Si–O, and nothing tested HfO₂, ZrO₂, a low-k film or any III–V compound but AlN. Water's own path also runs in such a bath, so a barrier above water's doesn't mean that this etchant slows the step. In our own tests, three new searches in place of the one, with an earlier and less thorough way of following them up, moved 102 barriers by 4 kJ/mol (6%) on average, 13 of them by over 10, and by at most 26. Converging and vibrating the structures again in a triple-zeta basis on every atom moved 21 smaller cases' barriers by 1.2 kJ/mol (1.4%) on average, and by at most 4. The forces leave out the grid's response. Adding it, on a finer grid, moved 34 structures' free energies by 0.3 kJ/mol on average (0.4% of a typical barrier), and by at most 3.", "separate_reactants": {"about": "The zero of every level is the cluster alone at 1 mol/L, and the etchant together with its waters at 1 mol/L, each in the continuum.", "cluster": {"centre": "Ge2", "centre's_charge": 1.8, "centre's_neighbours": [{"atoms": "Ge2–O5", "group": "OH, which leaves", "length_ang": 1.774, "bond_order": 0.78, "charge": -0.87, "hydrogen_bonds_accepted": 0}, {"atoms": "Ge2–O1", "group": "OH", "length_ang": 1.774, "bond_order": 0.78, "charge": -0.87, "hydrogen_bonds_accepted": 0, "angle_from_the_leaving_atom": 101}, {"atoms": "Ge2–O3", "group": "OH", "length_ang": 1.774, "bond_order": 0.78, "charge": -0.87, "hydrogen_bonds_accepted": 0, "angle_from_the_leaving_atom": 114}, {"atoms": "Ge2–O4", "group": "OH", "length_ang": 1.774, "bond_order": 0.78, "charge": -0.87, "hydrogen_bonds_accepted": 0, "angle_from_the_leaving_atom": 114}], "highest_filled_eV": -11.52, "lowest_empty_eV": 0.446}, "etchant_with_its_waters": {"molecules": "OH⁻ + 3 H₂O", "highest_filled_eV": -9.85}}, "mechanism": "associative: the centre takes a new group, and the bond breaks afterwards", "lowest_path_found": [{"point": "the reactants' complex", "molecules": "GeH₃O₄⁻ + 4 H₂O", "free_energy_at_25_C_kJ_per_mol": {"ωB97M-V": -5.3, "PBE0-D3(BJ)": -6.2, "r²SCAN-D4": -12.6, "LC-ωPBE-D3(BJ)": 2.4, "CCSD(T)": -7.2, "ωB97M-V in C-PCM": -12.1}, "energy_without_thermal_terms_by_ωB97M-V_kJ_per_mol": -84.4, "centre": "Ge2", "centre's_charge": 1.7, "centre's_neighbours": [{"atoms": "Ge2–O5", "group": "OH, which leaves", "length_ang": 1.802, "bond_order": 0.72, "charge": -0.92, "hydrogen_bonds_accepted": 0}, {"atoms": "Ge2–O1", "group": "OH", "length_ang": 1.798, "bond_order": 0.73, "charge": -0.89, "hydrogen_bonds_accepted": 0, "angle_from_the_leaving_atom": 104}, {"atoms": "Ge2–O3", "group": "O", "length_ang": 1.725, "bond_order": 0.99, "charge": -1.04, "hydrogen_bonds_accepted": 2, "angle_from_the_leaving_atom": 113}, {"atoms": "Ge2–O4", "group": "OH", "length_ang": 1.796, "bond_order": 0.73, "charge": -0.92, "hydrogen_bonds_accepted": 0, "angle_from_the_leaving_atom": 108}]}, {"point": "saddle 1", "what": "Between the two ends of its descents, Ge2–O8 forms and H18 moves from O8 to O6.", "unstable_mode_per_cm": "84i", "that_mode_mostly_changes": ["O6–H18", "Ge2–O8"], "free_energy_at_25_C_kJ_per_mol": {"ωB97M-V": 25.4, "PBE0-D3(BJ)": 26.8, "r²SCAN-D4": 15.3, "LC-ωPBE-D3(BJ)": 34.0, "CCSD(T)": 34.8, "ωB97M-V in C-PCM": 12.6}, "energy_without_thermal_terms_by_ωB97M-V_kJ_per_mol": -51.2, "centre": "Ge2", "centre's_charge": 1.71, "centre's_neighbours": [{"atoms": "Ge2–O5", "group": "OH, which leaves", "length_ang": 1.801, "bond_order": 0.72, "charge": -0.89, "hydrogen_bonds_accepted": 0}, {"atoms": "Ge2–O1", "group": "OH", "length_ang": 1.794, "bond_order": 0.74, "charge": -0.91, "hydrogen_bonds_accepted": 0, "angle_from_the_leaving_atom": 120}, {"atoms": "Ge2–O3", "group": "OH", "length_ang": 1.833, "bond_order": 0.66, "charge": -0.93, "hydrogen_bonds_accepted": 0, "angle_from_the_leaving_atom": 91}, {"atoms": "Ge2–O4", "group": "OH", "length_ang": 1.788, "bond_order": 0.76, "charge": -0.92, "hydrogen_bonds_accepted": 0, "angle_from_the_leaving_atom": 120}, {"atoms": "Ge2–O8", "group": "OH₂", "length_ang": 2.229, "bond_order": 0.29, "charge": -0.77, "hydrogen_bonds_accepted": 0, "angle_from_the_leaving_atom": 82}], "other_changing_bonds": [{"atoms": "O6–H18", "length_ang": 1.426, "bond_order": 0.27}, {"atoms": "O8–H18", "length_ang": 1.067, "bond_order": 0.59}]}, {"point": "intermediate 1", "what": "an adduct", "molecules": "GeH₅O₅⁻ + 3 H₂O", "free_energy_at_25_C_kJ_per_mol": {"ωB97M-V": -15.8, "PBE0-D3(BJ)": -7.5, "r²SCAN-D4": -18.2, "LC-ωPBE-D3(BJ)": -5.1, "CCSD(T)": -4.4, "ωB97M-V in C-PCM": -22.1}, "energy_without_thermal_terms_by_ωB97M-V_kJ_per_mol": -98.7, "centre": "Ge2", "centre's_charge": 1.71, "centre's_neighbours": [{"atoms": "Ge2–O5", "group": "OH, which leaves", "length_ang": 1.897, "bond_order": 0.57, "charge": -0.88, "hydrogen_bonds_accepted": 1}, {"atoms": "Ge2–O1", "group": "OH", "length_ang": 1.821, "bond_order": 0.7, "charge": -0.9, "hydrogen_bonds_accepted": 0, "angle_from_the_leaving_atom": 89}, {"atoms": "Ge2–O3", "group": "OH", "length_ang": 1.834, "bond_order": 0.66, "charge": -0.86, "hydrogen_bonds_accepted": 1, "angle_from_the_leaving_atom": 86}, {"atoms": "Ge2–O4", "group": "OH", "length_ang": 1.884, "bond_order": 0.6, "charge": -0.94, "hydrogen_bonds_accepted": 0, "angle_from_the_leaving_atom": 178}, {"atoms": "Ge2–O8", "group": "OH", "length_ang": 1.836, "bond_order": 0.66, "charge": -0.87, "hydrogen_bonds_accepted": 1, "angle_from_the_leaving_atom": 92}]}, {"point": "saddle 2", "what": "Between the two ends of its descents, Ge2–O5 breaks, H11 moves from O3 to O7 and H15 moves from O7 to O5.", "unstable_mode_per_cm": "112i", "that_mode_mostly_changes": ["Ge2–O5"], "free_energy_at_25_C_kJ_per_mol": {"ωB97M-V": 27.6, "PBE0-D3(BJ)": 28.9, "r²SCAN-D4": 20.0, "LC-ωPBE-D3(BJ)": 35.2, "CCSD(T)": 35.1, "ωB97M-V in C-PCM": 15.3}, "energy_without_thermal_terms_by_ωB97M-V_kJ_per_mol": -45.9, "centre": "Ge2", "centre's_charge": 1.73, "centre's_neighbours": [{"atoms": "Ge2–O5", "group": "OH₂, which leaves", "length_ang": 2.418, "bond_order": 0.2, "charge": -0.78, "hydrogen_bonds_accepted": 0}, {"atoms": "Ge2–O1", "group": "OH", "length_ang": 1.806, "bond_order": 0.7, "charge": -0.85, "hydrogen_bonds_accepted": 1, "angle_from_the_leaving_atom": 79}, {"atoms": "Ge2–O3", "group": "OH", "length_ang": 1.767, "bond_order": 0.82, "charge": -0.92, "hydrogen_bonds_accepted": 0, "angle_from_the_leaving_atom": 85}, {"atoms": "Ge2–O4", "group": "OH", "length_ang": 1.788, "bond_order": 0.75, "charge": -0.88, "hydrogen_bonds_accepted": 0, "angle_from_the_leaving_atom": 79}, {"atoms": "Ge2–O8", "group": "OH", "length_ang": 1.814, "bond_order": 0.7, "charge": -0.91, "hydrogen_bonds_accepted": 0, "angle_from_the_leaving_atom": 173}], "other_changing_bonds": [{"atoms": "O3–H11", "length_ang": 1.024, "bond_order": 0.66}, {"atoms": "O5–H15", "length_ang": 1.034, "bond_order": 0.64}, {"atoms": "O7–H11", "length_ang": 1.56, "bond_order": 0.19}, {"atoms": "O7–H15", "length_ang": 1.514, "bond_order": 0.21}]}, {"point": "the products' complex", "molecules": "GeH₃O₄⁻ + 4 H₂O", "free_energy_at_25_C_kJ_per_mol": {"ωB97M-V": -4.6, "PBE0-D3(BJ)": -5.5, "r²SCAN-D4": -11.9, "LC-ωPBE-D3(BJ)": 3.1, "CCSD(T)": -6.9, "ωB97M-V in C-PCM": -11.8}, "energy_without_thermal_terms_by_ωB97M-V_kJ_per_mol": -84.0, "centre": "Ge2", "centre's_charge": 1.7, "centre's_neighbours": [{"atoms": "Ge2–O5", "group": "OH₂, which leaves", "length_ang": 3.567, "bond_order": 0, "charge": -0.82, "hydrogen_bonds_accepted": 1}, {"atoms": "Ge2–O1", "group": "O", "length_ang": 1.725, "bond_order": 0.99, "charge": -1.04, "hydrogen_bonds_accepted": 2}, {"atoms": "Ge2–O3", "group": "OH", "length_ang": 1.798, "bond_order": 0.73, "charge": -0.89, "hydrogen_bonds_accepted": 0}, {"atoms": "Ge2–O4", "group": "OH", "length_ang": 1.796, "bond_order": 0.73, "charge": -0.92, "hydrogen_bonds_accepted": 0}, {"atoms": "Ge2–O7", "group": "OH", "length_ang": 1.802, "bond_order": 0.71, "charge": -0.92, "hydrogen_bonds_accepted": 0}]}], "barrier": {"at_25_C_kJ_per_mol": {"ωB97M-V": 43.4, "PBE0-D3(BJ)": 36.5, "LC-ωPBE-D3(BJ)": 40.3, "CCSD(T)": 42.4, "ωB97M-V in C-PCM": 37.3}, "range_over_the_methods_kJ_per_mol": 6.9, "that_range_as_percent_of_ωB97M-V's_barrier": 16, "by_ωB97M-V_it_runs": "from intermediate 1 to saddle 2", "its_parts_by_ωB97M-V_kJ_per_mol": {"energy_in_a_vacuum": 47.9, "the_continuum": 4.8, "zero_point_energy": -8.7, "thermal_enthalpy": -1.3, "minus_T_times_entropy": 0.7}, "the_same_rise_by_the_structures'_B3LYP-D4_kJ_per_mol": 34.2}, "rates": [{"celsius": 25, "barrier_by_ωB97M-V_kJ_per_mol": 43.4, "log10_of_the_rate_per_second_with_1_mol_per_L_of_etchant": {"ωB97M-V": 5.2, "PBE0-D3(BJ)": 6.4, "r²SCAN-D4": 6.1, "LC-ωPBE-D3(BJ)": 5.7, "CCSD(T)": 5.4, "ωB97M-V in C-PCM": 6.3}, "log10_of_the_dilute_rate_constant_from_the_separate_reactants_by_ωB97M-V_L_per_mol_s": 8.0}, {"celsius": 80, "barrier_by_ωB97M-V_kJ_per_mol": 43.5, "log10_of_the_rate_per_second_with_1_mol_per_L_of_etchant": {"ωB97M-V": 6.4, "PBE0-D3(BJ)": 6.9, "r²SCAN-D4": 7.2, "LC-ωPBE-D3(BJ)": 5.9, "CCSD(T)": 5.9, "ωB97M-V in C-PCM": 7.3}}], "other_saddles_or_held_points": {"about": "These are the structures' own B3LYP-D4 energies, with no thermal terms, above the reactants' complex. None is on the paths above.", "list": [{"between": ["the reactants' complex", "an adduct"], "is_a_saddle": true, "energy_kJ_per_mol": 51.6, "changing_bonds_ang": ["Ge–O 2.47", "O–H 1.04", "O–H 1.51"]}, {"between": ["intermediate 1", "an adduct"], "is_a_saddle": true, "energy_kJ_per_mol": 56.8, "changing_bonds_ang": ["O–H 1.04", "O–H 1.21", "O–H 1.50", "O–H 1.22"]}, {"between": ["the products' complex", "an adduct"], "is_a_saddle": true, "energy_kJ_per_mol": 58.3, "changing_bonds_ang": ["Ge–O 2.21", "O–H 1.23", "O–H 1.19"]}]}, "starts_in_the_search": 9477, "series": ["Ge(OH)₃ bound to a bridge or a halogen, in which what changes is the group that leaves", "Ge(OH)₃–OH with each etchant"], "structures_ang": {"the separate cluster": ["O -1.188 -0.665 1.137", "Ge -0.001 0.001 0.000", "O -0.141 1.752 -0.248", "O -0.185 -0.582 -1.666", "O 1.512 -0.502 0.778", "H -2.104 -0.480 0.869", "H -0.057 2.251 0.581", "H -0.133 -1.550 -1.727", "H 2.297 -0.224 0.277"], "the reactants' complex": ["O 0.017 -2.717 -2.285", "Ge 0.159 -1.354 -1.122", "O -1.335 -0.688 -0.575", "O 1.175 -0.230 -2.088", "O 1.180 -2.013 0.208", "O 1.311 1.927 -0.302", "O -1.431 -0.202 2.003", "O -1.437 1.943 -0.756", "O 1.236 0.203 1.931", "H -0.689 -3.333 -2.031", "H -1.430 -0.408 1.011", "H 1.338 0.581 -1.550", "H 1.310 -1.320 0.895", "H 0.343 2.061 -0.438", "H 1.659 0.297 2.798", "H -1.958 0.606 2.092", "H -1.433 0.934 -0.749", "H -1.638 2.191 -1.670", "H 1.363 1.397 0.524", "H 0.259 0.126 2.103"], "saddle 1": ["O -1.250 1.339 0.990", "Ge 0.034 1.944 -0.107", "O 0.175 3.614 0.636", "O 1.714 1.414 0.202", "O -0.419 2.661 -1.696", "O 1.779 -1.184 -0.360", "O 0.320 -2.765 1.098", "O -0.176 0.048 -1.260", "O -1.897 -1.325 0.512", "H -1.487 0.392 0.861", "H 0.441 3.561 1.566", "H 1.860 0.440 0.010", "H -0.548 1.941 -2.332", "H 2.391 -1.537 -1.021", "H 0.947 -2.221 0.509", "H 0.313 -3.654 0.714", "H -0.967 -0.449 -0.980", "H 0.647 -0.562 -0.965", "H -1.158 -1.934 0.784", "H -2.718 -1.723 0.838"], "intermediate 1": ["O 1.610 -1.645 2.147", "Ge 0.471 -0.950 0.908", "O 0.690 -1.294 -0.880", "O -0.665 -2.435 1.143", "O 1.663 0.504 0.654", "O 0.743 2.595 -0.759", "O -0.495 0.706 -2.401", "O -0.889 0.175 1.416", "O -2.728 0.293 -0.710", "H 1.221 -2.449 2.524", "H 0.214 -2.111 -1.095", "H -1.519 -2.284 0.709", "H 2.007 0.810 1.506", "H 1.510 3.033 -1.155", "H -0.050 -0.052 -1.954", "H -0.102 1.481 -1.939", "H -0.569 1.091 1.396", "H 1.121 1.847 -0.217", "H -2.049 0.461 -1.400", "H -2.185 0.227 0.106"], "saddle 2": ["O 1.845 0.700 0.139", "Ge 0.696 1.400 -1.066", "O -0.978 1.584 -0.533", "O 1.068 1.058 -2.781", "O 0.153 -0.952 -1.208", "O 1.285 -1.207 2.129", "O -2.072 -0.698 -0.031", "O 1.237 3.130 -1.144", "O -1.468 -1.658 2.295", "H 2.432 1.396 0.476", "H -1.474 0.710 -0.339", "H 0.882 0.120 -2.951", "H 0.749 -1.450 -0.629", "H 0.311 -1.350 2.173", "H -0.778 -0.992 -0.758", "H -2.871 -0.949 -0.515", "H 1.419 -0.528 1.434", "H 0.963 3.627 -0.358", "H -1.623 -2.614 2.287", "H -1.778 -1.329 1.382"], "the products' complex": ["O -1.352 0.837 -0.043", "Ge -0.759 0.189 -1.528", "O -1.731 0.588 -2.986", "O -0.779 -1.604 -1.622", "O 0.652 -2.205 0.709", "O 0.481 1.856 1.529", "O 0.903 0.746 -1.943", "O 2.239 0.115 0.445", "O -1.530 -0.948 1.893", "H -0.241 1.524 0.901", "H -1.979 1.525 -3.006", "H -0.267 -1.959 -0.856", "H 1.293 -1.463 0.653", "H -1.529 -0.276 1.141", "H 0.651 2.772 1.265", "H 1.509 0.560 -1.190", "H 3.164 0.248 0.699", "H 1.711 0.799 0.938", "H -2.338 -1.468 1.768", "H -0.098 -1.834 1.233"]}, "run_times": ["search by a learned potential (OrbMol-v2) plus a model of solvation, 2 runs (11 to 20 atoms): 298 to 1,344 s each on 16 vCPUs (AMD EPYC).", "convergence of saddles, with the descents to their ends, by B3LYP-D4 in C-PCM water, in PySCF, 8 runs (20 atoms): 180 to 644 s each on 8 vCPUs (AMD EPYC, Intel Xeon).", "relaxation of the lowest candidates by B3LYP-D4 in C-PCM water, in PySCF, 3 runs (20 atoms): 180 to 285 s each on 8 vCPUs (AMD EPYC).", "vibrations by B3LYP-D4 in C-PCM water, in PySCF, 5 runs (20 atoms): 297 to 495 s each on 16 vCPUs (AMD EPYC, Intel Xeon).", "def2-TZVPD single points in PySCF, in four functionals in SMD water, and in ωB97M-V also in C-PCM and a vacuum, 13 runs (3 to 20 atoms): 18 to 590 s each on 4 vCPUs (AMD EPYC, Intel Xeon).", "search by a learned potential (OrbMol-v2) plus a model of solvation, 2 runs (3 to 9 atoms): 10 to 198 s each on 4 vCPUs (AMD EPYC, Intel Xeon).", "relaxation of the lowest candidates by B3LYP-D4 in C-PCM water, in PySCF, 3 runs (3 to 11 atoms): 17 to 108 s each on 4 vCPUs (AMD EPYC, Intel Xeon).", "vibrations by B3LYP-D4 in C-PCM water, in PySCF, 3 runs (3 to 11 atoms): 7 to 126 s each on 4 vCPUs (AMD EPYC)."]}